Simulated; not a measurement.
{"film": "amorphous InGaZnO₄", "defect": "an added H₂ molecule", "series": "H₂ molecules in amorphous InGaZnO₄, from site to site", "method": "Plane-wave PAW DFT in our DFT code, at the one k-point (¼, ¼, ¼) and at the film's own fixed lattice. r²SCAN found the structures, with the middle of a smooth cutoff at 330 eV in the searches and then at 540 eV. HSE06, DD-PBE0 and HISS are single points at those structures, at 510 eV. DD-PBE0 has 1/ε∞ = 0.276 of exact exchange, by the film's calculated ε∞, and HISS is a double range-separated hybrid. An even number of electrons was relaxed without spin, and then tested for a lower magnetic state in r²SCAN, but in the hybrids only at saddles with a narrow gap. \"HSE06, relaxed\" is no single point, but has each structure converged again in HSE06. At each charge DFT relaxed starting structures about the site, and for a full shell that stayed there a learned potential proposed more. The lowest form at the site was taken, which needn't be the lowest in the cell. Where hops were searched, it then settled, step by step, into any lower minimum that it reaches with its electrons kept, either over less than 0.2 eV or, if that minimum is no hop away, by a way no higher than its lowest hop. Values are for the settled form unless they say otherwise. Only intact H₂ was searched, and a split pair may lie lower. Its turning is treated as a harmonic vibration, which is crude in a wide void. A hop moves an O or H by over 1.5 Å to another site, or changes what an H is bonded to. It keeps any trapped electrons at every minimum and saddle on its way, and in r²SCAN has a barrier back of at least 0.15 eV. Its barrier is r²SCAN's highest saddle over the start, with no zero-point energy or correction for images. Where it has several, those within 0.1 eV of that one were tested too, and some lower ones, as where its prefactor is large. Its rate adds the waiting time over any of them that lengthens the wait by a quarter or more in some method. An untested one may still be the slowest. A rate is along that one way, and counts no time in any minimum but the start. A hop's end may fall further. A single hop may be undone, so these aren't the activation energies of diffusion. Climbing-image nudged elastic bands (NEBs) ran towards the likeliest neighbouring minima. A saddle was sought at each hump, and any that converged was relaxed down both sides, until saddles, or NEBs with no hump, joined the two ends, or a few rounds had run. The lowest hops found are given, with each sort of end in turn. Rates are from harmonic transition-state theory with quantum modes and no thermal expansion, times Skodje and Truhlar's tunnelling factor for a parabolic barrier. A prefactor is one saddle's rate divided by exp(−barrier/kT), so it includes the zero-point energy, which the barrier leaves out. Every method's rate has r²SCAN's prefactor, in which any other mode within 15 cm⁻¹ of zero counts as 15. The modes are the whole cell's, at the lower cutoff. Structures and charges are r²SCAN's. In, Ga and Zn count as bonded to O within 2.65, 2.35 and 2.5 Å, and to H within 2.45, 2.2 and 2.25. A bond to O is broken or made if it passes that by 0.15 Å on both sides. Coordinates are in Å from the O, the vacant site, the H or the middle of two H.", "film's_making": "The film is modelled by 8 cubic, periodic and stoichiometric cells of 168 atoms, with no surface and no hydrogen of their own. A learned potential cooled each from a melt, at 10 K/ps from 1,900 to 700 K, at no pressure. r²SCAN relaxed the cells to zero pressure, though a cube keeps a shear stress of about 1 GPa, and aged them: it put a vacancy (neutral, and +2) or a proton at each O, or a hydride beside each metal atom, relaxed, undid that and relaxed again, and kept any form that was over 0.04 eV lower with no O–O or metal–metal bond. A wider search can still find lower ones. A sputtered or ALD film isn't made so, and its structure may differ.", "known_errors": "At 34 sites r²SCAN's search was repeated with twice the effort and another seed. Of their 50 lowest barriers, 37 stayed within 0.05 eV. The rest moved by a median of 24%, and three several-fold, mostly as the defect began in another form. At the full cutoff and with opposite finite differences, 12 hops' r²SCAN prefactors moved by 0.08 of a decade (root mean square; 20%), but the harmonic approximation itself wasn't tested. Converged again in cells eight times as large, in r²SCAN at the lower cutoff, 61 barriers moved by 0.10 eV (root mean square; 12% of their mean), and most where the defect rearranges the film widely. Nine more had saddles whose filled level lay over r²SCAN's conduction edge or within 0.3 eV of it, and at least four of those ionised. Even with their electrons kept at the defect, the nine fell by 25% on average (17% in HSE06 at those structures), and two by over 75%. At the same structures, 31 r²SCAN barriers differed in VASP by 0.05 eV (root mean square; 6%). Against the RPA at the same structures, 36 barriers of defects with H were on average 12% lower in r²SCAN, and 7 to 8% in HSE06 and DD-PBE0, while HISS's scattered by 12%. For 24 of bare vacancies, the root mean square difference was 5% in HSE06 and DD-PBE0, 10% in r²SCAN and 14% in HISS.", "lab_check": "We found no measured barrier or rate that is known to be this defect's, so these values are unchecked. Models of films' anneals and transistors' drift that were built on like calculations have missed their tests against measurements.", "cell": {"atoms": "In24 Ga24 Zn24 O96", "side_Å": 12.93, "film's_density_g/cm³": 5.84}, "site": "cell 2, site 86, an O that was chosen beside its cell's widest void", "charges": [{"charge": "0", "start": {"hydrogen_is": "H₂", "hydrogen": [{"nearest_O_Å": 2.081, "other_H_Å": 0.752, "Bader_charge_e": 0.06}, {"nearest_O_Å": 2.294, "other_H_Å": 0.752, "Bader_charge_e": -0.08}]}, "search": "33 relaxations at neighbouring places, 34 NEBs and 35 saddles", "hops": [{"hop": "from H₂ to one H on metal and a hydroxyl", "saddles_on_the_way": 1, "H_moves_Å": [3.19, 1.75], "film's_change": {"furthest_move": "Zn by 0.97 Å", "move_over_0.5_Å": "1 Zn and 1 O", "bonds_broken": "1 Zn–O", "bonds_made": "1 Zn–O"}, "saddle": {"its_unstable_mode_moves_most": "H", "hydrogen": [{"nearest_O_Å": 2.197, "its_metals": "Zn at 1.70 Å (4 O)", "other_H_Å": 0.942, "Bader_charge_e": -0.39}, {"nearest_O_Å": 1.264, "next_O_Å": 2.63, "between_those_O_Å": 3.49, "nearest_O's_metals": "Ga at 1.89 Å (4 O), Zn at 2.02 Å (4 O), Zn at 2.09 Å (4 O)", "other_H_Å": 0.942, "Bader_charge_e": 0.4}], "atoms_within_3.5_Å_of_the_moving_H_xyz": "H 0.00 0.00 0.00; H 0.55 0.76 -0.10; O -0.76 -1.01 -0.09; Ga -0.20 -1.31 -1.87; Zn 2.07 0.75 -0.88; O -0.09 1.73 1.98; Zn 0.02 -2.52 1.00; Zn -2.60 -0.45 0.73; O 1.39 -0.44 -2.40; Ga 1.67 1.20 2.21; O 2.18 -0.54 2.23; O 2.81 1.76 0.64; Ga -0.36 3.29 1.08", "imaginary_wavenumber_cm⁻¹": 555}, "end": {"hydrogen_is": "one H on metal and a hydroxyl", "hydrogen": [{"nearest_O_Å": 2.379, "its_metals": "Zn at 1.67 Å (4 O), Ga at 1.88 Å (4 O)", "other_H_Å": 1.733, "Bader_charge_e": -0.49}, {"nearest_O_Å": 0.974, "next_O_Å": 2.5, "between_those_O_Å": 3.44, "nearest_O's_metals": "Ga at 1.89 Å (4 O), Zn at 2.03 Å (4 O)", "other_H_Å": 1.733, "Bader_charge_e": 0.6}]}, "end_over_the_start_eV": {"r²SCAN": 0.33, "HSE06": 0.26, "DD-PBE0": 0.24, "HISS": 0.22, "HSE06, relaxed": 0.25}, "barrier_eV": {"r²SCAN": 0.58, "HSE06": 0.58, "DD-PBE0": 0.58, "HISS": 0.63, "HSE06, relaxed": 0.59}, "barrier's_range_across_methods": {"eV": 0.05, "percent_of_their_mean": 8}, "zero-point_change_eV": -0.01, "rates": {"100 °C": {"prefactor_THz": 2.8, "log10_of_the_rate_per_second": {"r²SCAN": 4.6, "HSE06": 4.7, "DD-PBE0": 4.6, "HISS": 4.0, "HSE06, relaxed": 4.5}, "range_in_decades": 0.6, "H's_rate_over_D's": 2.0}, "250 °C": {"prefactor_THz": 1.9, "log10_of_the_rate_per_second": {"r²SCAN": 6.7, "HSE06": 6.7, "DD-PBE0": 6.7, "HISS": 6.2, "HSE06, relaxed": 6.6}, "range_in_decades": 0.5, "H's_rate_over_D's": 1.9}, "400 °C": {"prefactor_THz": 1.4, "log10_of_the_rate_per_second": {"r²SCAN": 7.8, "HSE06": 7.8, "DD-PBE0": 7.8, "HISS": 7.5, "HSE06, relaxed": 7.8}, "range_in_decades": 0.4, "H's_rate_over_D's": 1.8}}}, {"hop": "H₂ moves to another place", "saddles_on_the_way": 1, "H_moves_Å": [4.92, 5.13], "film's_change": {"furthest_move": "Zn by 0.53 Å", "move_over_0.5_Å": "1 Zn", "bonds_broken": "1 Zn–O"}, "saddle": {"its_unstable_mode_moves_most": "H", "hydrogen": [{"nearest_O_Å": 2.147, "other_H_Å": 0.739, "Bader_charge_e": -0.02}, {"nearest_O_Å": 2.08, "its_metals": "Zn at 2.18 Å (4 O)", "other_H_Å": 0.739, "Bader_charge_e": 0.0}], "atoms_within_3.5_Å_of_the_moving_H_xyz": "H 0.00 0.00 0.00; H 0.11 0.24 -0.69; O -0.16 -1.74 1.13; Zn -0.19 -2.02 -0.79; O 2.31 0.19 0.47; O -1.41 -0.77 -1.82; Zn 1.23 -0.76 2.01; O 0.32 2.43 -0.39; Ga 2.05 1.80 -0.36; O -2.35 1.62 0.72; Ga -0.89 2.76 0.91; In -2.57 0.87 -1.56; O 1.61 -2.51 -1.50", "imaginary_wavenumber_cm⁻¹": 315}, "end": {"hydrogen_is": "H₂", "hydrogen": [{"nearest_O_Å": 2.274, "other_H_Å": 0.754, "Bader_charge_e": -0.03}, {"nearest_O_Å": 2.156, "other_H_Å": 0.754, "Bader_charge_e": 0.01}]}, "end_over_the_start_eV": {"r²SCAN": 0.25, "HSE06": 0.18, "DD-PBE0": 0.15, "HISS": 0.01, "HSE06, relaxed": 0.19}, "barrier_eV": {"r²SCAN": 0.88, "HSE06": 0.87, "DD-PBE0": 0.86, "HISS": 0.84, "HSE06, relaxed": 0.88}, "barrier's_range_across_methods": {"eV": 0.04, "percent_of_their_mean": 4}, "zero-point_change_eV": 0.03, "rates": {"100 °C": {"prefactor_THz": 1.6, "log10_of_the_rate_per_second": {"r²SCAN": 0.4, "HSE06": 0.4, "DD-PBE0": 0.5, "HISS": 0.8, "HSE06, relaxed": 0.4}, "range_in_decades": 0.5, "H's_rate_over_D's": 1.2}, "250 °C": {"prefactor_THz": 2.1, "log10_of_the_rate_per_second": {"r²SCAN": 3.9, "HSE06": 3.9, "DD-PBE0": 4.0, "HISS": 4.2, "HSE06, relaxed": 3.9}, "range_in_decades": 0.3, "H's_rate_over_D's": 1.2}, "400 °C": {"prefactor_THz": 2.3, "log10_of_the_rate_per_second": {"r²SCAN": 5.8, "HSE06": 5.8, "DD-PBE0": 5.9, "HISS": 6.1, "HSE06, relaxed": 5.8}, "range_in_decades": 0.3, "H's_rate_over_D's": 1.3}}}, {"hop": "H₂ moves to another place", "saddles_on_the_way": 4, "H_moves_Å": [5.35, 5.54], "film's_change": {"furthest_move": "Zn by 0.58 Å", "move_over_0.5_Å": "1 Zn", "bonds_broken": "1 Zn–O"}, "saddle": {"its_unstable_mode_moves_most": "H", "hydrogen": [{"nearest_O_Å": 2.157, "its_metals": "Zn at 2.13 Å (4 O)", "other_H_Å": 0.748, "Bader_charge_e": -0.05}, {"nearest_O_Å": 1.939, "other_H_Å": 0.748, "Bader_charge_e": 0.03}], "atoms_within_3.5_Å_of_the_moving_H_xyz": "H 0.00 0.00 0.00; H 0.11 -0.59 0.45; Zn -0.37 1.75 1.16; O -1.90 1.00 0.22; Zn -1.58 0.48 -1.63; O 0.14 -0.25 -2.33; Zn 1.01 -1.70 -1.34; O 1.28 -2.13 0.53; O 0.76 2.45 -0.45; O 1.53 1.28 1.81; Zn 2.20 -0.61 1.46; O 3.07 0.18 -0.11; Ga 2.49 1.91 -0.09; Ga -3.04 -0.07 1.27", "imaginary_wavenumber_cm⁻¹": 307}, "end": {"hydrogen_is": "H₂", "hydrogen": [{"nearest_O_Å": 2.512, "other_H_Å": 0.747, "Bader_charge_e": -0.08}, {"nearest_O_Å": 2.243, "other_H_Å": 0.747, "Bader_charge_e": 0.06}]}, "end_over_the_start_eV": {"r²SCAN": 0.1, "HSE06": 0.1, "DD-PBE0": 0.09, "HISS": 0.05, "HSE06, relaxed": 0.1}, "barrier_eV": {"r²SCAN": 0.95, "HSE06": 0.99, "DD-PBE0": 0.99, "HISS": 1.05, "HSE06, relaxed": 0.99}, "barrier's_range_across_methods": {"eV": 0.1, "percent_of_their_mean": 10}, "zero-point_change_eV": 0.0, "other_saddles_that_slow_it": [{"over_r²SCAN's_highest_eV": {"r²SCAN": -0.05, "HSE06": -0.09, "DD-PBE0": -0.1, "HISS": -0.17}, "imaginary_wavenumber_cm⁻¹": 161, "zero-point_change_eV": 0.06, "prefactor_THz": {"100 °C": 0.16, "250 °C": 0.21, "400 °C": 0.24}}], "rates": {"100 °C": {"prefactor_THz": 3.7, "log10_of_the_rate_per_second": {"r²SCAN": -1.0, "HSE06": -1.2, "DD-PBE0": -1.1, "HISS": -1.6, "HSE06, relaxed": -1.2}, "range_in_decades": 0.6, "H's_rate_over_D's": 1.1}, "250 °C": {"prefactor_THz": 4.0, "log10_of_the_rate_per_second": {"r²SCAN": 2.6, "HSE06": 2.5, "DD-PBE0": 2.6, "HISS": 2.4, "HSE06, relaxed": 2.5}, "range_in_decades": 0.2, "H's_rate_over_D's": 1.2}, "400 °C": {"prefactor_THz": 4.1, "log10_of_the_rate_per_second": {"r²SCAN": 4.6, "HSE06": 4.5, "DD-PBE0": 4.6, "HISS": 4.5, "HSE06, relaxed": 4.5}, "range_in_decades": 0.1, "H's_rate_over_D's": 1.2}}, "notes": ["Its rates, and H's over D's (in r²SCAN), count the other saddle given too, while the barrier and the prefactor beside them are those of r²SCAN's highest alone. A height over it is from single points at both saddles, as the search left them, with spin tested only at a narrow gap. Relaxed HSE06 takes HSE06's."]}]}], "note_on_the_runs": "A run of rough relaxations has up to four, with the time of all and the steps of the longest.", "run_times": ["rough r²SCAN relaxations of a search, in our DFT code, 9 runs (170 atoms): 112 to 408 s each on 8 vCPUs (AMD EPYC).", "rough r²SCAN bands, with their saddles and descents, in our DFT code, 34 runs (170 atoms): 239 to 1,922 s each on 8 vCPUs (AMD EPYC, Intel Xeon).", "r²SCAN saddle search and single point, in our DFT code, 3 runs (170 atoms): 282 to 323 s each on 8 vCPUs (AMD EPYC).", "single points in HSE06, DD-PBE0, HISS, with the search for lower states, in our DFT code (170 atoms): 46 s on one H100.", "HSE06 saddle search and single point, in our DFT code, 3 runs (170 atoms): 28 to 47 s each on one H200.", "r²SCAN relaxation and single point, in our DFT code, 3 runs (170 atoms): 222 to 259 s each on 8 vCPUs (AMD EPYC).", "single points in HSE06, DD-PBE0, HISS, with the search for lower states, in our DFT code, 5 runs (170 atoms): 39 to 48 s each on one H200.", "HSE06 relaxation and single point, in our DFT code (170 atoms): 28 s on one H100.", "the whole cell's rough r²SCAN force constants, by finite differences, in our DFT code, 3 runs (170 atoms): 178 to 192 s each on one H200.", "the whole cell's rough r²SCAN force constants, by finite differences, in our DFT code, 2 runs (170 atoms): 214 to 215 s each on one H100.", "HSE06 relaxation and single point, in our DFT code, 2 runs (170 atoms): 26 to 29 s each on one H200.", "single points in r²SCAN, HSE06, DD-PBE0, HISS, with the search for lower states, in our DFT code, 2 runs (170 atoms): 42 to 47 s each on one H100."]}